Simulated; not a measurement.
{"formula": "Y2Ni2Sn3", "space_group": "Cmcm", "property": "orbital make-up of the electronic states", "method": {"name": "r²SCAN, with Löwdin's projections of the states", "program": "our DFT code", "known_error": "In our tests on 61 crystals, our DFT code and VASP agreed within 0.05 eV on a centre and 1 point on a share nine times in ten, but another choice of orbitals often changes a share by 10 to 60% of itself, and typically moves a centre by 0.1 eV, or by 0.3 for an early metal's d and 0.7 for a metal's p."}, "notes": ["Our DFT code projects the states on free atoms' orbitals, made orthogonal by Löwdin's method, and our own script averages over energy, so counts and shares are approximate.", "A shell's centre is the mean energy of the middle 80% of its filled states, over all its element's atoms, and its marks are the means around their 10% and 90% points. Its count includes its share of the bonds, so a formally empty shell has one too.", "Energies are from the Fermi level, and states are counted down to −12 eV, or −17 for Y 4d, Sn 5s and Sn 5p. A shell may have gaps between its marks, so its centre is a mean and needn't be a level. Weight in a distant band can pull a mark far out, and the centre too.", "Densities of states are of both spins, and are converged to about 5%, except beside narrow peaks and in dips. Those at the Fermi level are averaged over about 0.1 eV, so beside a steep edge they take in its tail.", "The rest of the states lies in shells that aren't named, such as most elements' outer s, or in no orbital, as between the atoms. Most metals' empty p shells aren't projected on, so their neighbours' counts and shares take in part of that weight.", "The d shell of Y is wide enough to take in part of the neighbours' states, so its weight in the filled states and at the Fermi level can be too high.", "These states are calculated without spin–orbit coupling, which would split Sn 5p."], "structure": {"cell": {"a": 4.387, "b": 19.128, "c": 7.066}, "sites": [["Y", "4c", 0, 0.0397, 0.25], ["Y", "4c", 0, 0.8351, 0.25], ["Ni", "8f", 0, 0.2946, 0.5535], ["Sn", "4c", 0, 0.2164, 0.25], ["Sn", "8f", 0, 0.4253, 0.0455]], "relaxed_in": "r²SCAN", "starting_structure": "a guess, made by putting other elements into a known structure and scaling its cell"}, "values": {"filled_shells": {"Y 4d": {"electrons_per_atom": 2.2, "centre_eV": -2.3, "lower_mark_eV": -6.9, "upper_mark_eV": -0.4}, "Ni 3d": {"electrons_per_atom": 8.9, "centre_eV": -1.62, "lower_mark_eV": -2.8, "upper_mark_eV": -0.7}, "Sn 5s": {"electrons_per_atom": 1.4, "centre_eV": -7.78, "lower_mark_eV": -9.6, "upper_mark_eV": -3.8}, "Sn 5p": {"electrons_per_atom": 2.9, "centre_eV": -2.84, "lower_mark_eV": -5.7, "upper_mark_eV": -0.8}}, "states_at_the_fermi_level_per_eV_per_atom": 0.48, "mean_states_per_eV_per_atom_in_ranges_from_the_fermi_level": {"−1.5 to 0 eV": 1.14, "−0.3 to 0 eV": 0.5, "0 to 0.3 eV": 0.47, "0 to 1.5 eV": 0.37}, "shares_at_the_fermi_level_percent": {"Ni 3d": 36, "Y 4d": 32, "Sn 5p": 24, "Sn 5s": 2, "the rest": 6}, "states_at_the_fermi_level_per_eV_per_atom_of_its_element": {"Y 4d": 0.54, "Ni 3d": 0.6, "Sn 5s": 0.021, "Sn 5p": 0.27}}, "ground_state": {"method": "r²SCAN", "program": "our DFT code", "energy_above_hull_meV_per_atom": 62, "magnetic_order": "none"}, "notes_on_the_results": {"notes": ["Within 1.5 eV of the Fermi level the density of states, per eV and atom and averaged over about 0.1 eV, is highest (1.97) at −1.20 eV. It stays above half of that from −2.28 to −0.58 eV, which reaches beyond those 1.5 eV. Within 1.5 eV of the Fermi level it is lowest (0.20) at +0.60 eV."]}, "run_times": {"this_property": ["Our DFT code, r²SCAN single point with density of states (14 atoms, 320 k-points, 2,250-point k-mesh for the density of states): 53 s on 16 vCPUs (AMD EPYC)."]}}